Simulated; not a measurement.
{"property": "segregation of a dopant, solute or vacancy to a planar fault", "host": "Nb", "host_structure": "bcc", "fault": "top of the slip by 1/2[1 -1 1] on (1 1 0)", "guest": "Ge on a site of Nb", "series": ["Guests on sites of Nb at the top of the slip by 1/2[1 -1 1] on (1 1 0) in bcc Nb"], "definition": "A segregation energy is that of the cell with the guest at a site, less that with it at the reference, 10.6 Å from the fault's middle. A negative one means that the fault binds the guest. The crystal has slipped by 0.50 of the vector, where its energy is highest, so a negative one lowers the barrier to slip.", "method": "r²SCAN, with plane waves and PAW, in a fixed periodic cell of 108 sites, in which the faults lie 21 Å apart and the guest 9.3 Å from its images. The learned potential PET-MAD, which knows no charge, relaxed 15 starts, with the guest or its neighbours pushed off each site. r²SCAN relaxed every atom, from each ideal site, keeping each start's symmetry, with each atomic plane's centre held sideways. The plane waves faded out smoothly about a cutoff of 360 eV, with Gaussian smearing of 0.2 eV, and energies are taken to zero width. It was relaxed on 4×3×1 k-points, and its energy is on 7×6×2 (generalised). The DFT code's search for lower electronic states ran on each final structure, on the coarser mesh, and included magnetic ones. PBEsol and RPBE repeated the main sites as single points on r²SCAN's structures, at 300 and 300 eV. The structures were scaled by 0.991 for PBEsol and 1.008 for RPBE, which brings the pure host to that functional's own volume. There is no spin–orbit coupling, and no vibration or temperature. Neighbours are listed out to 3.49 Å, or to 1.22 times the nearest one's distance if that is more.", "known_errors": "These segregation energies haven't been checked against measurements. Wider or longer cells, or denser k-meshes, moved the energies of ten substitutional solutes in nonmagnetic elemental metals by 0.005 eV (5%) on average, and at most by 0.02. Larger cells weren't tried in compounds. A search with three times the starts and no symmetry changed one of 13 cases drawn at random, none of them an interstitial, by over 0.01 eV. That was Ni in TiN, by 0.06, which can leave its site in several directions. A metal's expansion is an estimate, corrected by the finer mesh's stress and a guessed stiffness, and can differ by 0.05 Å from its relaxed structure's.", "segregation_energy_on_the_site_nearest_the_fault's_middle_eV": {"r2SCAN": -0.145, "PBEsol": -0.133, "RPBE": -0.143}, "agreement": "The methods agree on the sign. They span 0.012, or 9% of their mean size.", "sites": [{"height_ang": -1.25, "segregation_energy_eV": {"r2SCAN": -0.145, "PBEsol": -0.133, "RPBE": -0.143}, "r2SCAN": {"without_the_guest": {"neighbours_ang": "4 Nb at 2.861, 2 Nb at 2.868, 2 Nb at 2.882, 2 Nb at 3.304, 2 Nb at 3.310", "bader_charge_e": -0.02}, "neighbours_ang": "1 Nb at 2.771, 2 Nb at 2.782, 1 Nb at 2.800, 1 Nb at 2.860, 1 Nb at 2.867, 1 Nb at 2.879, 1 Nb at 2.884, 1 Nb at 3.148, 1 Nb at 3.153, 1 Nb at 3.236, 1 Nb at 3.268", "move_off_the_site_ang": 0.19, "bader_charge_e": -1.16, "segregation_on_the_coarser_mesh_eV": -0.148}}, {"height_ang": -3.6, "segregation_energy_eV": {"r2SCAN": 0.156, "PBEsol": 0.165, "RPBE": 0.144}, "r2SCAN": {"without_the_guest": {"neighbours_ang": "2 Nb at 2.846, 4 Nb at 2.861, 2 Nb at 2.868, 2 Nb at 3.291, 2 Nb at 3.304, 2 Nb at 3.310", "bader_charge_e": 0.02}, "neighbours_ang": "1 Nb at 2.841, 1 Nb at 2.848, 1 Nb at 2.855, 2 Nb at 2.865, 1 Nb at 2.876, 1 Nb at 2.886, 1 Nb at 2.893, 3 Nb at 3.240, 1 Nb at 3.264, 2 Nb at 3.293", "move_off_the_site_ang": 0.02, "bader_charge_e": -1.11, "segregation_on_the_coarser_mesh_eV": 0.16}}, {"height_ang": -5.91, "segregation_energy_eV": {"r2SCAN": 0.047}, "r2SCAN": {"without_the_guest": {"neighbours_ang": "2 Nb at 2.846, 6 Nb at 2.862, 2 Nb at 3.291, 4 Nb at 3.305", "bader_charge_e": 0.01}, "neighbours_ang": "3 Nb at 2.852, 3 Nb at 2.857, 2 Nb at 2.863, 1 Nb at 3.260, 3 Nb at 3.266, 1 Nb at 3.270, 1 Nb at 3.282", "move_off_the_site_ang": 0.02, "bader_charge_e": -1.13, "segregation_on_the_coarser_mesh_eV": 0.065}}, {"height_ang": -8.25, "segregation_energy_eV": {"r2SCAN": -0.01}, "r2SCAN": {"without_the_guest": {"neighbours_ang": "8 Nb at 2.862, 6 Nb at 3.305", "bader_charge_e": 0.0}, "neighbours_ang": "2 Nb at 2.856, 4 Nb at 2.865, 2 Nb at 2.867, 3 Nb at 3.266, 1 Nb at 3.271, 2 Nb at 3.277", "move_off_the_site_ang": 0.01, "bader_charge_e": -1.13, "segregation_on_the_coarser_mesh_eV": 0.002}}, {"height_ang": -10.59, "role": "the reference", "stands_at_eV": 0.0, "r2SCAN": {"without_the_guest": {"neighbours_ang": "8 Nb at 2.861, 6 Nb at 3.304", "bader_charge_e": 0.0}, "neighbours_ang": "4 Nb at 2.857, 4 Nb at 2.869, 6 Nb at 3.267", "move_off_the_site_ang": 0.0, "bader_charge_e": -1.13}}], "change_in_the_fault's_energy_for_each_percent_of_those_sites_mJ_per_m2": {"about": "It's an estimate for dilute guests spread at random, with no segregation. One part sums the energies on the 6 atomic planes of Nb nearest the fault, and is uncertain by about 1.2, from the reference alone. The other is from the fault's own stress, as each per cent changes the lattice by −0.068%, taken as alike along all axes.", "r2SCAN": 1.1, "its_parts": {"from_the_sites": 2.4, "from_the_lattice": -1.3}}, "relaxation_volume_at_the_reference_from_the_cell's_pressure_r2SCAN_ang3": -3.7, "clean_fault_r2SCAN": {"energy_mJ_per_m2": 670, "expansion_along_the_normal_ang": 0.15, "volume_for_each_site_ang3": 18.16}, "perfect_crystal_r2SCAN": {"space_group": "Im-3m (229)", "unstrained_cell_to_which_the_indices_refer": {"a_ang": 3.304, "b_ang": 3.304, "c_ang": 3.304, "alpha": 90.0, "beta": 90.0, "gamma": 90.0}, "bulk_modulus_at_fixed_shape_and_sites_GPa": 174}, "structures_r2SCAN": {"about": "The atoms are those nearest the guest, in Å from it, with z along the fault's normal.", "cell_ang": [[7.629, -5.395, 0.0], [1.907, 10.79, 0.0], [-1.431, 0.0, 21.181]], "at_a_height_of_-1.25_ang": ["Ge 0.000 0.000 0.000", "Nb -0.997 -1.344 -2.209", "Nb 0.898 -2.623 0.216", "Nb 1.006 1.375 -2.201", "Nb -0.885 2.647 0.223", "Nb -2.855 0.071 0.154", "Nb 2.862 -0.045 0.156", "Nb 1.372 0.050 2.530", "Nb -1.381 -0.002 2.532", "Nb 1.886 -1.334 -2.140", "Nb -1.873 1.360 -2.141", "Nb -1.907 -2.606 0.203", "Nb 1.911 2.642 0.207", "Nb -0.470 -2.773 2.721", "Nb 0.470 2.801 2.730", "Nb 2.375 -2.684 2.659", "Nb -2.379 2.724 2.665", "Nb 0.006 0.016 -4.500", "Nb -0.018 -4.023 -2.127", "Nb 0.018 4.056 -2.128", "Nb -3.844 -1.325 -2.154", "Nb 3.839 1.360 -2.156", "Nb -3.806 2.712 0.185", "Nb -4.237 0.004 2.669", "Nb -3.329 -2.701 2.702", "Nb 3.344 2.726 2.704", "Nb 0.482 -1.319 4.975", "Nb -0.487 1.349 4.977", "Nb 0.954 -2.671 -4.458"], "at_the_reference": ["Ge 0.000 0.000 0.000", "Nb 0.957 1.347 -2.330", "Nb -0.957 -1.347 2.330", "Nb 0.958 1.348 2.332", "Nb -0.958 -1.348 -2.332", "Nb -0.950 2.706 -0.001", "Nb 0.950 -2.706 0.001", "Nb 2.869 0.000 -0.003", "Nb -2.869 0.000 0.003", "Nb -1.890 1.339 2.301", "Nb 1.890 -1.339 -2.301", "Nb -1.890 1.337 -2.304", "Nb 1.890 -1.337 2.304", "Nb 1.889 2.667 -0.001", "Nb -1.889 -2.667 0.001", "Nb 0.002 0.001 -4.663", "Nb -0.002 -0.001 4.663", "Nb -0.002 4.047 2.332", "Nb -0.001 4.045 -2.335", "Nb 3.818 1.345 2.332", "Nb -3.818 -1.345 -2.332", "Nb 0.001 -4.045 2.335", "Nb 0.002 -4.047 -2.332", "Nb 3.818 1.347 -2.333", "Nb -3.818 -1.347 2.333", "Nb 3.815 -2.697 0.000"]}, "run_times": ["r²SCAN relaxation of the perfect crystal, in the DFT code (1 atoms): 10 s on 8 vCPUs (AMD EPYC).", "r²SCAN single points of the perfect crystal, in the DFT code (9 atoms): 92 s on 8 vCPUs (AMD EPYC).", "r²SCAN relaxations and single points along a slip, in the DFT code (9 atoms): 544 s on 16 vCPUs (AMD EPYC).", "a search of a guest's sites and forms on the learned potential PET-MAD (108 atoms): 62 s on 16 vCPUs (AMD EPYC).", "r²SCAN runs of the wide cell without a guest, in the DFT code, 2 runs (108 atoms): 366 to 439 s each on 16 vCPUs (AMD EPYC).", "r²SCAN relaxation and single point of a guest at one site, in the DFT code, 5 runs (108 atoms): 927 to 3,658 s each on 16 vCPUs (AMD EPYC, AMD EPYC 9755, Intel Xeon).", "PBEsol search for the perfect crystal's volume, in the DFT code (1 atoms): 4 s on 8 vCPUs (AMD EPYC).", "PBEsol single points on r²SCAN's structures, in the DFT code, 3 runs (108 atoms): 634 to 641 s each on 16 vCPUs (AMD EPYC 9755, Intel Xeon, Intel Xeon 6975P-C).", "RPBE search for the perfect crystal's volume, in the DFT code (1 atoms): 4 s on 8 vCPUs (AMD EPYC).", "RPBE single points on r²SCAN's structures, in the DFT code, 3 runs (108 atoms): 694 to 1,281 s each on 16 vCPUs (Intel Xeon, Intel Xeon 6975P-C)."]}